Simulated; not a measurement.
{"formula": "La5In2Bi2", "space_group": "Cmce", "property": "magnetic ground state among collinear orders", "method": {"name": "r²SCAN+rVV10", "program": "dft", "known_error": "On metals with no moment on V to Ni or in an f shell in our tests, it told rightly whether a magnet has a net moment or is an antiferromagnet in 4 of 7, gave moments to 7 of 18 that have no magnetic order, and made weak magnets' moments several times too large. Its competing phases and elements may have used any of our builds. Put on one zero, their energies agreed within 0.13 meV per atom in nine of ten, but about one magnetic run in fifty ended in another state."}, "notes": ["The moments are spins alone, and a site's is that within a sphere whose radius is about 0.4 of its atom's shortest bond.", "A label such as La1 counts that element's sites, in the structure's order.", "The values with spin–orbit coupling rest on a further run, with no atom moved and the spins started along c. All the others leave it out.", "The polarisation is averaged over about 0.1 eV."], "caution": "Some of these results are doubtful; see the notes after them.", "structure": {"cell": {"a": 16.506, "b": 8.635, "c": 8.637}, "sites": [["La", "4a", 0, 0, 0], ["La", "16g", 0.1367, 0.1744, 0.3299], ["In", "8f", 0, 0.1221, 0.6215], ["Bi", "8d", 0.2042, 0, 0]], "relaxed_in": "r²SCAN+rVV10", "starting_structure": "a guess, made by putting other elements into a known structure and scaling its cell"}, "values": {"magnetic_order": "ferromagnetic", "kind_of_order_is_decided_in_this_method": false, "net_moment_μB_per_formula_unit": 0.99, "magnetisation_T": 0.037, "site_moments_μB": {"La1": 0.15, "La2": 0.08}, "spin_polarisation_at_fermi_level_percent": 77, "with_spin_orbit": {"sizes_of_spin_moments_μB": {"La": 0.1}, "net_spin_moment_μB_per_formula_unit": 1.03}, "without_it_on_the_same_k_points": {"sizes_of_spin_moments_μB": {"La": 0.1}, "net_spin_moment_μB_per_formula_unit": 1.01}, "list_of_orders": [{"order": "parallel spins", "energy_meV_per_magnetic_atom": 0}, {"order": "no moments", "energy_meV_per_magnetic_atom": 4.9}]}, "ground_state": {"method": "r²SCAN+rVV10", "program": "dft", "energy_above_hull_meV_per_atom": 0}, "notes_on_the_results": {"notes": ["By their coarse meshes of k-points, the list's energies can be several meV off.", "The magnetic order is undecided, since a rougher run with opposed spins, which are slight within the atomic spheres, ended near or below parallel spins and wasn't followed up. The values are for the lowest of the other states. DFT often gives a metal weak moments that the real one lacks, so this one's may not be real.", "No state is clearly lower than this one, of those found from five collinear starts. The list's distances and energies, per La, are from rougher runs with fewer k-points, on the structure relaxed from parallel spins. With the two compared states relaxed and with the full k-points, the best other state lies 5.0 meV per La higher. One rougher run, whose opposed spins are slight within the atomic spheres, ended 2.5 meV per La above parallel spins, and isn't counted among the other states. So parallel spins may lead by less or not at all."]}}